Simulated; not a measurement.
{"title": "Diffusion of Cd through TiB₂, as an interstitial", "series": ["Cd in conducting borides, oxides and phosphides, between the sites", "Guests in TiB₂, between the sites"], "method": "Plane-wave PAW DFT in our DFT code, in a neutral periodic cell of the ideal crystal, of fixed size, at 0 K, with no zero-point energy or spin–orbit coupling. The learned potential PET-OMat-S 1.0 proposed starting structures, and gives none of the values. r²SCAN relaxed them with quicker settings: a 2×2×2 k-mesh, a smearing of 0.2 eV, coarser grids, larger cores for a host's late metals, and plane waves that fade out around 390 eV. r²SCAN's energies are single points at those structures, on a 6×6×5 mesh (interpolated from a coarser one) with that cutoff at 390 eV and a search for lower electronic and magnetic states, and are extrapolated from a smearing of 0.1 eV to none. PBEsol, RPBE and optB86b-vdW gave single points on the coarse mesh, with spin only where r²SCAN has moments and with those structures stretched to each one's own lattice, and take r²SCAN's correction for the mesh.", "search": "The potential found 15 forms and tried 64 paths between them. r²SCAN then made 17 relaxations, screened the saddles that could matter by single points, and made 3 climbing-image elastic bands, from bent starts. No saddle's vibrations were calculated. The search lets the guest push out a host atom that stays near, but adds no other defect to the ideal crystal. This is diffusion through the perfect lattice, while in a real film grain boundaries are often much faster.", "definitions": "The migration barrier is the highest saddle of the lowest path found on which the guest can travel without end, over the defect's lowest form. The highest saddle over the guest's own element is the solution energy plus the barrier. The guest comes from hexagonal close-packed Cd. A relaxation volume is by how much the defect would swell the crystal at a fixed shape (which the bulk modulus also assumes), and directions are on the conventional cell's three axes.", "known_errors": "Interstitials' barriers in compounds haven't been checked against measurements. In tests, a final mesh 1.6 times as dense moved 9 barriers by 0.01 eV on average (0.4% of their size, and 0.03 eV at most), and 21 vacancies' formation energies by 0.03 eV on average (1.4% of their size, and 0.13 eV at most). Cells of twice the size moved 14 barriers by 0.09 eV on average (3.0% of their size, and 0.39 eV at most), and 12 vacancies' formation energies by 0.07 eV on average (2.3% of their size, and 0.29 eV at most). VASP in our DFT code's place moved 7 barriers by 0.01 eV on average (0.3% of their size, and 0.02 eV at most), and 4 vacancies' formation energies by 0.01 eV on average (0.3% of their size, and 0.02 eV at most). The search can miss a lower path or form. Of 53 routes that a test searched again, twice as hard and with other potentials, 4 ended with a saddle or a resting form over 0.1 eV lower, and 2 with one that much higher, by up to 23% of the barrier. ", "host": {"name": "TiB₂", "structure": "AlB₂ type", "space_group": "P6/mmm (191)", "r²SCAN lattice constants, Å": [3.025, 3.025, 3.222], "r²SCAN bulk modulus, GPa": 263, "supercell": "192 sites, at least 12.1 Å from their images", "formation energy, eV per atom": {"r²SCAN": -1.12, "PBEsol": -1.13, "RPBE": -1.04, "optB86b-vdW": -1.1}, "r²SCAN mean Bader charges, e": {"Ti": 1.54, "B": -0.77}, "r²SCAN chemical potentials, in eV from the pure elements'": {"Ti-rich": {"Ti": 0.0, "B": -1.68}, "B-rich": {"Ti": -3.36, "B": 0.0}}}, "values": {"migration barrier, eV": {"r²SCAN": 2.59, "PBEsol": 2.71, "RPBE": 2.56, "optB86b-vdW": 2.54}, "solution energy, eV": {"r²SCAN": 13.22, "PBEsol": 12.81, "RPBE": 12.84, "optB86b-vdW": 12.78}, "highest saddle over the guest's own element, eV": {"r²SCAN": 15.81, "PBEsol": 15.52, "RPBE": 15.4, "optB86b-vdW": 15.32}, "directions": "That barrier is for travel within the (0 0 1) plane or any equivalent.", "migration barrier in all three dimensions, eV": {"r²SCAN": 3.13, "PBEsol": 3.06, "RPBE": 3.0, "optB86b-vdW": 3.0}, "with the guest never resting on a host atom's site": {"lowest such form over the lowest of all, eV": {"r²SCAN": 2.35, "PBEsol": 2.4, "RPBE": 2.3, "optB86b-vdW": 2.28}, "migration barrier from that form, eV": {"r²SCAN": 0.24, "PBEsol": 0.31, "RPBE": 0.26, "optB86b-vdW": 0.26}}, "agreement": "r²SCAN, PBEsol, RPBE and optB86b-vdW put the migration barrier from 2.54 to 2.71 eV, a spread of 7% of r²SCAN's value."}, "rates": {"about": "Each is log₁₀ of a rate in s⁻¹, as ν exp(−E/kT) with that functional's energy. ν is 1.8 THz, the frequency in a sine-shaped well of the limiting hop's r²SCAN height, length and mass. That leaves out the entropy and the number of equivalent hops, which can add two or more decades, and an error of 0.1 eV is 0.75 decades at 400 °C.", "one interstitial's passages over the highest saddle": {"100 °C": {"r²SCAN": -22.8, "PBEsol": -24.3, "RPBE": -22.3, "optB86b-vdW": -22.0}, "400 °C": {"r²SCAN": -7.2, "PBEsol": -8.0, "RPBE": -6.9, "optB86b-vdW": -6.7}, "800 °C": {"r²SCAN": 0.1, "PBEsol": -0.5, "RPBE": 0.3, "optB86b-vdW": 0.3}}}, "the lowest form, in r²SCAN": {"form": "The guest is on a site of B, 0.02 Å from its centre. An atom of B (2.2 Å from the guest) lies off the sites, 1.67 Å from an atom of B.", "guest's nearest atoms' distances, Å": {"B": [2.03, 2.03, 2.03, 2.15], "Ti": [2.5, 2.5, 2.53, 2.53]}, "guest's Bader charge, e": -0.5, "guest's Bader volume, Å³": 14.1, "guest's moment, μB": 0.0, "relaxation volume, Å³": 27.0, "atoms around the guest (x y z from it, Å)": "B -1.74 1.05 0.02; B 0.04 -2.03 0.02; B 1.76 1.02 -0.07; B 1.14 0.66 -1.70; Ti -1.59 -0.92 1.70; Ti -1.60 -0.93 -1.68; Ti 1.63 -0.93 1.70; Ti 0.01 1.87 1.70; Ti 1.73 -1.18 -1.64; Ti -0.16 2.08 -1.64; B -3.06 0.02 0.01; B -1.52 -2.66 0.01; B 0.05 0.03 -3.12; B 1.54 2.71 0.05; B 3.12 -0.02 0.05; B 1.57 -2.70 0.06; B -1.55 2.71 0.06; B 0.02 0.01 3.21; B -3.01 -1.74 0.01"}, "the highest saddle, in r²SCAN": {"on a hop in which": "the guest moves 1.75 Å", "guest's nearest atoms' distances, Å": {"B": [2.07, 2.07, 2.16, 2.16], "Ti": [2.18, 2.18, 2.5]}, "guest's Bader charge, e": -0.05, "guest's Bader volume, Å³": 12.6, "guest's moment, μB": 0.0, "relaxation volume, Å³": 27.4, "atoms around the guest (x y z from it, Å)": "B 0.00 0.69 1.95; B 0.00 0.69 -1.95; B 0.00 -1.15 1.83; B 0.00 -1.15 -1.83; Ti 2.15 -0.31 0.00; Ti -2.15 -0.31 0.00; Ti 0.00 2.50 0.00; B 1.55 1.51 1.67; B -1.55 1.51 1.67; B 1.55 1.51 -1.67; B -1.55 1.51 -1.67; Ti 0.00 -2.84 0.00; B -1.55 -1.98 1.66; B 1.55 -1.98 1.66; B -1.55 -1.98 -1.66; B 1.55 -1.98 -1.66"}, "path": {"about": "Energies here are r²SCAN's with the quicker settings, over form A, which is the lowest with the final ones. These hops can be repeated without end, and each round advances the guest by 1.51 Å along [1 0 0] on average.", "forms": {"A": {"energy, eV": 0.0, "form": "The guest is on a site of B, 0.02 Å from its centre. An atom of B (2.2 Å from the guest) lies off the sites, 1.67 Å from an atom of B."}, "B": {"energy, eV": 2.34, "form": "The guest lies off the sites, 1.61 Å from the nearest."}}, "hops": [{"from": "B", "to": "B", "in which": "the guest moves 1.75 Å", "top, eV": 2.58}]}, "run_times": ["r²SCAN relaxation of the perfect supercell, in our DFT code (192 atoms): 76 s on 16 vCPUs (AMD EPYC).", "r²SCAN single points at the full cutoff, on the fine mesh with a search for lower electronic states, and on the coarse mesh, in our DFT code (192 atoms): 831 s on 16 vCPUs (Intel Xeon).", "single points in PBEsol, RPBE, optB86b-vdW, in our DFT code (192 atoms): 170 s on 8 vCPUs (AMD EPYC).", "relaxations of a reference crystal or molecule in each functional, in our DFT code, 8 runs (2 to 36 atoms): 6 to 49 s each on 8 vCPUs (AMD EPYC, AMD EPYC 9755, Intel Xeon 6975P-C).", "a search for forms and paths with the learned potential PET-OMat-S 1.0, which only proposes structures (193 atoms): 2,473 s on 8 vCPUs (AMD EPYC).", "a stretch of the search for the lowest path, which is many r²SCAN relaxations and elastic bands, in our DFT code (193 atoms): 162 s on one H100.", "r²SCAN single points at the full cutoff, on the fine mesh with a search for lower electronic states, and on the coarse mesh, in our DFT code, 5 runs (193 atoms): 31 to 37 s each on one H100.", "single points in PBEsol, RPBE, optB86b-vdW, in our DFT code (193 atoms): 31 s on one H100."]}